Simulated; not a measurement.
{"property": "nucleation of a metal on a surface: a small cluster, flat against heaped", "metal": "Mn", "atoms": 5, "substrate": "bare InP(110)", "series": ["Mn clusters on bare InP(110), by the number of atoms", "Clusters of 5 atoms on bare InP(110), by the metal", "Clusters of 5 Mn atoms, by the substrate"], "slab": "The slab was cut from the bulk crystal, with 5 atomic layers and a bare, relaxed back. The lowest 2 are held. Its cell has 60 atoms.", "method": "Plane-wave PAW DFT, with a dipole correction, a 2×2 k-mesh shifted off Γ and 0.03 eV of Gaussian smearing, from which the energies are extrapolated to none. r²SCAN+rVV10 (cutoff 510 eV) chose the structures. PBEsol (420 eV) and rev-vdW-DF2 (420 eV) relaxed those again wherever they give a value, with no wider search. All are on r²SCAN+rVV10's lattice. In the DFT code each final energy had a search for lower electronic states with collinear spins, which doesn't try every magnetic order. There is no spin–orbit, zero-point or thermal term, and no vibrations were calculated. The free atom is in each method's lowest state, which needn't be the real atom's.", "search": "The learned potentials PET-MAD-S v1.6.0 and PET-OMat-S v1.0.0 (with D3) and a third one relaxed 590 random, grown and altered starts, some of them as deep as the lone adatom, and any that split or came within 4.3 Å of its periodic image was dropped. r²SCAN+rVV10 at 450 eV on a 1×1 k-mesh shifted off Γ began to relax 45 of their low structures, and went on with 12, of which 6 had the full settings. A potential also chose some of the relaxations' steps, but every structure here ends on DFT's own forces (at most 0.06 eV/Å, or 0.08 in the other relaxed methods). PBEsol's values for the flat cluster of 3 are from another structure, which another search had chosen, and which is 0.24 eV lower in that method. rev-vdW-DF2's values for the flat cluster of 3 are from another structure, which another search had chosen, and which is 0.29 eV lower in that method. HSE06+D3(BJ)'s values for the flat cluster of 4 are from another structure, which another search had chosen, and which is 0.30 eV lower in that method.", "definitions": "A cluster is heaped if an atom sits on top of others, or stands over 1.2 Å above one and clearly further from the slab, so an upright one counts. Any other is called flat, and can be tilted, puckered or even three-dimensional. Either may be a saddle. One under which a bond of the slab has parted counts apart, as reacted. Reactions, alloying and defects weren't searched for. But for their difference, the energies are of the lower of flat and heaped, and a positive binding is a gain.", "known_errors": "This method missed our own marks against measurements. In r²SCAN+rVV10, dimers' binding on metals had a median error of 47% (0.09 eV; always guessing the measured median gives 34%), too strong in 6 of 14, with the right sign in 10 of 11 changes over 0.1 eV. Lone atoms' binding, nearly all on metals, had a median error of 26% (0.53 eV; always guessing the measured median gives 15%), too strong in 21 of 26, with the right sign in 48 of 62 changes over 0.1 eV. Whether the flat cluster of six is the lower gave the observed wetting in 50 of 59 pairs, and wrongly said 'wets' in 9 and 'does not wet' in 0, while guessing that metals alone are wetted gets 50. No nitride, silica or passivated face was among these. A search of twice the effort from another seed, on 25 random pairs of this sort, ended over 0.1 eV lower for 8 of 129 structures and as much higher for 1 (by at most 1.2 eV, or 11% of that one's binding against free atoms). It found 6 forms that the first hadn't, and missed 3. With a denser mesh (and a metal one layer thicker) or a wider sheet, the binding per atom of 12 clusters of four against free atoms moved by at most 0.09 eV (2%). Heaped less flat moved by at most 0.11 eV (10% of its mean size), but for one case whose new search missed the lowest heap, by 2.0 eV.", "doubts": ["Some of these results are doubtful; see the notes after them."], "note": "Its flat form's atoms differ in height by 1.9 Å, so that form isn't a level layer. Its heaped form reaches 1.0 Å deeper than the flat one, into the surface or a hollow of it, and so isn't a mound on top.", "changes_of_form": ["In PBEsol the flat cluster reacted with the surface.", "Of the heaped structures that r²SCAN+rVV10 followed, 11 reacted with the surface, 1 became flat and 2 fell apart. So the one that is given may be barely stable, or a saddle."], "structures_in_r²SCAN+rVV10": {"surface_cell_ang": [[12.49, 0.0], [0.0, 11.77]], "flat": {"shape": "three-dimensional", "raised_atoms": 0, "distances_between_neighbours_ang": [2.72, 2.79, 2.83, 2.87], "each_atom's_nearest_in_the_slab_ang": ["P 2.55, In 2.84", "P 2.40, P 2.44, P 2.63", "P 2.45, In 2.78", "P 2.41", "P 2.48, P 2.48, P 2.63, In 2.81"], "heights_over_the_clean_slab's_highest_atom_but_H_ang": [1.29, -0.04, 0.96, 1.87, -0.01], "largest_move_of_a_slab_atom_but_H_ang": 1.03, "bader_charge_e": 3.01, "atoms'_Hirshfeld_moments_muB": [4.8, -4.3, 4.3, -4.7, -4.2], "moment_of_the_cell_muB": -5.0, "highest_filled_and_lowest_empty_level_on_the_mesh_from_the_vacuum_eV": [-4.45, -3.74], "binding_within_the_cluster_lifted_off_and_frozen_eV": 3.11, "binding_of_that_frozen_cluster_to_the_slab_eV": 10.45, "distance_to_its_periodic_image_ang": 5.7, "atoms_from_its_middle_ang": ["Mn 0.23 3.09 0.48", "Mn 2.21 -3.53 -0.85", "Mn -0.11 -2.36 0.15", "Mn -0.24 0.32 1.06", "Mn -2.08 2.47 -0.82"], "nearest_slab_atoms_ang": ["P 4.06 -5.06 -0.90", "P 0.01 1.17 -1.19", "P 0.03 -4.62 -0.79", "P -4.06 0.97 -0.89", "P -2.10 3.85 -3.07", "P 2.12 -2.09 -3.06", "In -2.15 -0.78 -0.89", "In -1.97 5.27 -0.65", "In 1.98 5.01 -0.69", "In 2.10 -0.61 -0.78", "In 4.22 -3.63 -3.12", "In -4.16 2.30 -3.15", "In -0.02 -3.57 -3.16", "In 0.04 2.46 -3.41"]}, "heaped": {"shape": "three-dimensional", "raised_atoms": 1, "distances_between_neighbours_ang": [2.8, 2.83, 2.85, 2.93, 2.98, 2.98], "each_atom's_nearest_in_the_slab_ang": ["P 2.42, P 2.48, P 2.65, In 2.75", "P 2.46, P 2.49, P 2.50, P 2.70, In 2.78", "P 2.42, P 2.47, P 2.72, In 2.74", "P 2.52", "P 2.49, In 2.83, In 2.84"], "heights_over_the_clean_slab's_highest_atom_but_H_ang": [0.03, -1.01, 0.09, 1.71, 1.82], "largest_move_of_a_slab_atom_but_H_ang": 1.05, "bader_charge_e": 3.18, "atoms'_Hirshfeld_moments_muB": [4.2, -3.9, 4.2, -4.6, 4.9], "moment_of_the_cell_muB": 5.0, "highest_filled_and_lowest_empty_level_on_the_mesh_from_the_vacuum_eV": [-4.76, -3.91], "binding_within_the_cluster_lifted_off_and_frozen_eV": 4.63, "binding_of_that_frozen_cluster_to_the_slab_eV": 8.8, "distance_to_its_periodic_image_ang": 8.0, "atoms_from_its_middle_ang": ["Mn 2.26 0.02 -0.50", "Mn -0.01 1.65 -1.54", "Mn -2.24 0.00 -0.44", "Mn 0.01 0.56 1.18", "Mn -0.02 -2.24 1.29"], "nearest_slab_atoms_ang": ["P 3.99 -1.67 -0.63", "P -3.98 -1.67 -0.64", "P -0.02 3.96 -0.66", "P 0.01 -0.96 -0.84", "P -2.04 1.15 -2.89", "P 2.04 1.15 -2.88", "In -2.29 2.73 -0.19", "In 2.25 2.75 -0.17", "In 0.00 -0.44 -3.36", "In -1.94 -3.44 -0.40", "In 1.93 -3.43 -0.38", "In 4.15 -0.39 -2.89", "In -4.15 -0.39 -2.88"]}, "reacted": {"shape": "three-dimensional", "distances_between_neighbours_ang": [2.81, 2.81, 2.96, 3.13], "each_atom's_nearest_in_the_slab_ang": ["P 2.37, P 2.42, P 2.71", "P 2.38, P 2.51, P 2.52, P 2.53", "P 2.46, P 2.58, In 2.66, P 2.69", "P 2.45, P 2.54, P 2.62, P 2.68, In 2.81", "P 2.44, P 2.49, P 2.63, In 2.75"], "heights_over_the_clean_slab's_highest_atom_but_H_ang": [0.07, -2.3, 0.03, -0.86, 0.14], "slab_bonds_parted": {"In–P": 1}, "largest_move_of_a_slab_atom_but_H_ang": 1.47, "bader_charge_e": 4.18, "atoms'_Hirshfeld_moments_muB": [4.1, 3.9, -4.2, -4.0, 4.3], "moment_of_the_cell_muB": 3.0, "highest_filled_and_lowest_empty_level_on_the_mesh_from_the_vacuum_eV": [-4.56, -3.89], "distance_to_its_periodic_image_ang": 5.3, "atoms_from_its_middle_ang": ["Mn -0.37 -1.23 0.65", "Mn -2.35 1.44 -1.71", "Mn -3.19 0.11 0.61", "Mn 1.84 0.52 -0.28", "Mn 4.08 -0.84 0.72"], "nearest_slab_atoms_ang": ["P -2.51 -2.25 0.61", "P -2.62 2.72 0.29", "P 1.90 -2.05 0.50", "P 5.68 -2.68 0.56", "P 1.66 2.84 0.45", "P -4.42 0.02 -1.65", "P -2.39 2.97 -3.71", "P -0.27 0.01 -1.76", "P 3.83 0.01 -1.75", "In -5.14 1.82 1.24", "In 4.00 1.88 1.10", "In -0.48 1.53 1.07", "In 1.87 -1.67 -2.05", "In -4.57 1.47 -3.79", "In -0.20 1.51 -3.86", "In -2.39 -1.66 -1.86", "In -2.39 4.56 -1.53", "In 5.96 -1.57 -1.73", "In -0.02 -4.46 1.10"]}}, "lone_adatom": {"binding_against_the_free_atom_eV": {"r²SCAN+rVV10": 2.5, "PBEsol": 2.79, "rev-vdW-DF2": 2.37}, "in_r²SCAN+rVV10": {"each_atom's_nearest_in_the_slab_ang": ["P 2.59, P 2.59, In 2.69, P 2.79"], "heights_over_the_clean_slab's_highest_atom_but_H_ang": [0.26], "largest_move_of_a_slab_atom_but_H_ang": 0.83, "bader_charge_e": 0.82, "atoms'_Hirshfeld_moments_muB": [4.6], "moment_of_the_cell_muB": 5.0, "highest_filled_and_lowest_empty_level_on_the_mesh_from_the_vacuum_eV": [-4.76, -3.73]}}, "free_atom's_unpaired_electrons": {"r²SCAN+rVV10": 5.0, "PBEsol": 5.0, "rev-vdW-DF2": 5.0, "HSE06+D3(BJ)": 5.0}, "clean_slab_in_r²SCAN+rVV10": {"band_edges_from_the_vacuum_on_a_2x2_mesh_through_Gamma_eV": [-5.41, -4.07]}, "other_runs": "Those of the lone adatom, the clean slab and the other references are in this pair's record of two atoms, and each smaller cluster's in its own.", "notes_on_the_results": {"doubts": ["Under the flat cluster of 4, a slab atom over 4.5 Å away moved by 1.2 Å, so its energy may include a change of the surface itself.", "An atom of the flat cluster of 4 lies 0.8 Å below the slab's highest atom but H, and so in the surface or a hollow of it.", "An atom of the heaped cluster of 4 lies 2.3 Å below the slab's highest atom but H, and so in the surface or a hollow of it.", "An atom of the heaped cluster lies 1.0 Å below the slab's highest atom but H, and so in the surface or a hollow of it.", "With 5 atoms a structure that is over 1 eV lower counts as reacted only because it stretches a bond by under 0.3 Å past our limit. So energies that use that size rest on that limit, and can jump between sizes or metals.", "The lowest clusters of 3 and 4 lie at another depth than this size's, by over 1.5 Å. So a binding that counts from such a one includes a change of place, and can be large and of either sign.", "The lone adatom is only metastable. A separate search found one that stretches or opens a bond of the surface, and is more strongly bound by 0.53 eV in r²SCAN+rVV10 (18% of its binding).", "With 5 Mn, a heaped structure that was about 0.7 eV lower on the rough settings didn't keep that form as it was relaxed further. So the heaped one that is left lies high, and the energies that would rest on it are left out.", "With 5 Mn a learned potential gave a lower structure that came too near its periodic image, such as an endless chain, so a larger cell may hold a lower and longer shape.", "With 2, 3, 4 and 5 Mn a reacted structure lies lower in r²SCAN+rVV10, so the intact ones that the energies use are only metastable.", "The program questioned the state or energy of the flat cluster of 4 in HSE06+D3(BJ) (dispersion_reference_change) and the heaped cluster of 4 in HSE06+D3(BJ) (dispersion_reference_change)."]}, "run_times": ["relaxations with a learned potential, and not DFT, 5 runs (65 atoms): 1 to 14 s each on one shared H100.", "search for a cluster's structures on the learned potential PET-MAD-S v1.6.0 (65 atoms): 556 s on 8 vCPUs (AMD EPYC).", "search for a cluster's structures on the learned potential PET-OMat-S v1.0.0 (65 atoms): 697 s on 8 vCPUs (AMD EPYC).", "r²SCAN+rVV10 points of a first look at a cluster, in the DFT code, 13 runs (65 atoms): 13 to 22 s each on one H100.", "r²SCAN+rVV10 points of a first look at a cluster (first steps chosen on PET-MAD-S v1.6.0, corrected to them), in the DFT code, 15 runs (65 atoms): 21 to 39 s each on one H100.", "r²SCAN+rVV10 points of a first look at a cluster (first steps chosen on PET-OMat-S v1.0.0, corrected to them), in the DFT code, 16 runs (65 atoms): 18 to 33 s each on one H100.", "r²SCAN+rVV10 points that relax a cluster, in the DFT code, 6 runs (65 atoms): 9 to 27 s each on one H100.", "r²SCAN+rVV10 points that relax a cluster (first steps chosen on PET-OMat-S v1.0.0, corrected to them), in the DFT code, 5 runs (65 atoms): 23 to 66 s each on one H100.", "r²SCAN+rVV10 points that relax a cluster, with the search for lower states, in the DFT code, 5 runs (65 atoms): 33 to 105 s each on one H100.", "r²SCAN+rVV10 points that relax a cluster, with the search for lower states (first steps chosen on PET-OMat-S v1.0.0, corrected to them), in the DFT code, 2 runs (65 atoms): 49 to 69 s each on one H100.", "search for a cluster's structures at the lone adatom's depth, on the learned potential PET-MAD-S v1.6.0, 3 runs (65 atoms): 167 to 211 s each on 16 vCPUs (AMD EPYC).", "search for a cluster's structures at the lone adatom's depth, on the learned potential PET-OMat-S v1.0.0, 3 runs (65 atoms): 120 to 149 s each on 16 vCPUs (AMD EPYC).", "PBEsol points that relax a cluster, with the search for lower states, in the DFT code, 3 runs (65 atoms): 33 to 68 s each on one H100.", "rev-vdW-DF2 points that relax a cluster, with the search for lower states, in the DFT code, 2 runs (65 atoms): 41 to 73 s each on one H100.", "r²SCAN+rVV10 single points of a cluster lifted off its slab, with the search for lower states, in the DFT code, 2 runs (5 atoms): 20 to 23 s each on one H100."]}